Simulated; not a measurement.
{"subject": "Segregation of S to the Σ7 (0001) twist boundary of Ru (hcp)", "series": ["Guests at the Σ7 (0001) twist boundary of Ru (hcp), in which the guest changes", "S at the grain boundaries of Ru (hcp), in which the boundary changes", "S at the Σ7 (0001) twist boundary of hcp metals, in which the host changes"], "method": "Plane-wave PAW r²SCAN, at a cutoff of 450 eV, with no spin–orbit coupling, zero-point energy or entropy. The periodic cell has 252 sites and one guest for every 1.33 nm² of the boundary, 12.4 Å from its images. Its size is fixed, and its second boundary, whose atoms are held, is 12.9 Å away. The learned potential PET-MAD proposed forms at the boundary from 55 starts. r²SCAN relaxed 6 of those forms, mostly the likeliest to be lowest. The perfect crystal, in a cell of 96 sites, was searched likewise. The starts had the guest both on sites and in holes, and an atom that it replaces goes to the perfect crystal. A guest beside a vacancy wasn't tried, and a large one may lie lower there. Relaxations ran to 0.015 eV/Å, looser than the program's default, on 4 k-points with a Gaussian smearing of 0.25 eV. Each energy is a single point on 20 k-points, at a smearing of 0.15 eV, with a search for lower electronic states, extrapolated to no smearing. In those the program solves a few k-points and interpolates to the rest, which isn't its default, and the search's trials take a coarser mesh. The other cells' meshes are about as dense. The other methods are such single points on r²SCAN's lowest structures, scaled to their own volume of Ru: PBEsol (360 eV, lengths × 0.9954) and RPBE (360 eV, lengths × 1.0116). Neighbours are an element's atoms up to 1.25 times as far as its nearest. A segregation energy is a form's energy less that of the guest's lowest form in the perfect crystal, so a negative one means that the boundary binds it. Whether the guest would dissolve or precipitate isn't tested.", "known_errors": "In our tests on 14 cases in metals, twice the area moved the lowest segregation energy by 0.04 eV on average (6% of the mean size, and at most 0.20 eV), and the change in the work of separation by 0.05 eV on average (5% of the mean size, and at most 0.39 eV). Harder searches on other potentials found a form over 0.05 eV lower, in the bulk or at the boundary, in none of 40 random cases, and on the faces in 1 of 40.", "lab_check": "This sort missed its lab check, of segregation energies in metals. Differences between guests' enthalpies in one metal were off by 0.43 eV, or 139% of their measured size. The median of three of our higher-energy boundaries stood for a polycrystal. Ours is the lowest site's energy at 0 K, while a measurement is made hot, and averages over many sites.", "clean_boundary": {"method": "r²SCAN", "crystal": "hcp", "sigma": 7, "disorientation_deg": 21.79, "energy_J_m2": 1.159, "excess_volume_A": 0.14, "work_of_separation_J_m2": 4.52, "roomiest_hole_radius_A": 1.98, "roomiest_hole_radius_in_the_bulk_A": 1.89, "repeat_in_coincidence_cells": 1, "found_by": "A search of 5,149 trials on interatomic potentials, ranked by the learned PET-MAD, varied the grains' slide, the boundary's number of atoms and its repeat, at the crystal's composition. r²SCAN relaxed the lowest candidates, and this is the lowest of those that ended soundly, or the simplest that ties with it. Another form lies within 3% of its energy."}, "in_the_perfect_crystal": [{"form": "in place of Ru", "r²SCAN": {"site_without_the_guest": {"neighbours": "12 Ru at a mean 2.67 Å", "Voronoi_volume_A3": 13.5}, "guest_off_that_site_A": 0.47, "guest_to_neighbours_A": {"Ru": [2.36, 2.37, 2.53, 2.53, 2.54, 2.54, 2.8, 2.81]}, "guest_Voronoi_volume_A3": 13.7, "largest_move_of_the_host_A": 0.06, "guest_Bader_charge_e": -0.56}}], "at_the_boundary": [{"form": "in place of Ru, 1.2 Å from the plane (the roomiest site)", "such_places_per_nm2": 13.54, "r²SCAN": {"site_without_the_guest": {"neighbours": "10 Ru at a mean 2.65 Å", "Voronoi_volume_A3": 14.1}, "guest_off_that_site_A": 0.45, "guest_to_neighbours_A": {"Ru": [2.31, 2.33, 2.34, 2.38, 2.41, 2.81]}, "guest_Voronoi_volume_A3": 13.3, "largest_move_of_the_host_A": 0.43, "guest_Bader_charge_e": -0.56, "segregation_energy_eV": -1.49}}, {"form": "in place of Ru, 1.2 Å from the plane", "such_places_per_nm2": 13.54, "r²SCAN": {"site_without_the_guest": {"neighbours": "12 Ru at a mean 2.71 Å", "Voronoi_volume_A3": 14.0}, "guest_off_that_site_A": 0.47, "guest_to_neighbours_A": {"Ru": [2.37, 2.38, 2.41, 2.43, 2.55, 2.76, 2.84, 2.89, 2.89]}, "guest_Voronoi_volume_A3": 13.8, "largest_move_of_the_host_A": 0.25, "guest_Bader_charge_e": -0.57, "segregation_energy_eV": -0.95}}, {"form": "interstitial, on the plane", "such_places_per_nm2": 6.77, "r²SCAN": {"nearest_site_of_the_clean_cell_A": 1.71, "guest_to_neighbours_A": {"Ru": [2.12, 2.12, 2.19, 2.19, 2.23, 2.23]}, "guest_Voronoi_volume_A3": 10.6, "largest_move_of_the_host_A": 0.42, "guest_Bader_charge_e": -0.53, "segregation_energy_eV": -0.93}}, {"form": "in place of Ru, 3.3 Å from the plane (the tightest site)", "such_places_per_nm2": 4.51, "r²SCAN": {"site_without_the_guest": {"neighbours": "12 Ru at a mean 2.66 Å", "Voronoi_volume_A3": 13.3}, "guest_off_that_site_A": 0.42, "guest_to_neighbours_A": {"Ru": [2.33, 2.33, 2.33, 2.75, 2.75, 2.76, 2.77, 2.77, 2.77]}, "guest_Voronoi_volume_A3": 13.6, "largest_move_of_the_host_A": 0.05, "guest_Bader_charge_e": -0.54, "segregation_energy_eV": -0.37}}, {"form": "in place of Ru, 1.1 Å from the plane", "such_places_per_nm2": 4.51, "r²SCAN": {"site_without_the_guest": {"neighbours": "12 Ru at a mean 2.69 Å", "Voronoi_volume_A3": 13.8}, "guest_off_that_site_A": 0.47, "guest_to_neighbours_A": {"Ru": [2.31, 2.4, 2.49, 2.5, 2.56, 2.61]}, "guest_Voronoi_volume_A3": 14.0, "largest_move_of_the_host_A": 0.1, "guest_Bader_charge_e": -0.57, "segregation_energy_eV": -0.35}}, {"form": "in place of Ru, 2.7 Å from the plane", "such_places_per_nm2": 13.54, "r²SCAN": {"site_without_the_guest": {"neighbours": "12 Ru at a mean 2.67 Å", "Voronoi_volume_A3": 13.4}, "guest_off_that_site_A": 0.64, "guest_to_neighbours_A": {"Ru": [2.28, 2.28, 2.36, 2.44, 2.51, 2.75]}, "guest_Voronoi_volume_A3": 13.6, "largest_move_of_the_host_A": 0.2, "guest_Bader_charge_e": -0.53, "segregation_energy_eV": -0.25}}], "lowest_form": {"segregation_energy_eV": {"r²SCAN": -1.49, "PBEsol": -1.46, "RPBE": -1.36}, "agreement": "The methods agree on the sign. In r²SCAN, PBEsol and RPBE the boundary binds the guest. They span 0.13 eV, or 9% of the largest."}, "cohesion": {"method": "The cell is parted at the weakest cut that was found for the clean boundary (others may be as weak) by 13 Å of vacuum, with a dipole correction, and relaxed. The change in the work of separation is the guest's energy on the faces less that in its lowest form at the boundary (Rice and Wang's measure), so a positive one strengthens it and a negative one embrittles it. This is ideal brittle parting, with no plasticity, and it matters only as far as the guest gathers there. r²SCAN relaxed 4 of the potential's forms on the faces.", "lab_check": "This sort passed its lab check, of the sign of a guest's effect on cohesion in metals. Most of those measurements are loose, and the size of the change is unchecked.", "with_the_guest_in_its_lowest_form_on_or_just_under_either_face": {"form": "added, 1.6 Å beyond the outermost plane of a face", "r²SCAN": {"guest_to_neighbours_A": {"Ru": [2.3, 2.3, 2.3]}, "largest_move_of_the_host_A": 0.13, "guest_Bader_charge_e": -0.51, "change_in_work_function_eV": 0.04, "segregation_energy_eV": -4.79}, "change_in_work_of_separation_eV_per_guest": {"r²SCAN": -3.31, "PBEsol": -3.12, "RPBE": -3.19}, "at_this_coverage": {"r²SCAN": {"J_m2": -0.4, "percent_of_the_clean_work": -8.8}}, "agreement": "The methods agree on the sign. In r²SCAN, PBEsol and RPBE it lowers the work of separation of the boundary. They span 0.19 eV, or 6% of the largest."}, "with_the_guest_left_where_that_cut_finds_it": {"form": "1.6 Å beyond the outermost plane of a face, with one Ru site left empty on the other face", "r²SCAN": {"site_without_the_guest": {"neighbours": "9 Ru at a mean 2.66 Å"}, "guest_to_neighbours_A": {"Ru": [2.3, 2.3, 2.3]}, "largest_move_of_the_host_A": 0.13, "guest_Bader_charge_e": -0.51, "change_in_work_function_eV": 0.04, "segregation_energy_eV": -3.13}, "change_in_work_of_separation_eV_per_guest": {"r²SCAN": -1.64, "PBEsol": -1.3, "RPBE": -1.66}, "at_this_coverage": {"r²SCAN": {"J_m2": -0.2, "percent_of_the_clean_work": -4.4}}, "agreement": "The methods agree on the sign. In r²SCAN, PBEsol and RPBE it lowers the work of this parting, which isn't the easiest. They span 0.36 eV, or 22% of the largest."}}, "structure": {"about": "The lowest form at the boundary, relaxed in r²SCAN, in Å, from the guest outwards. The boundary is normal to z.", "cell": [[12.392, 0.0, 0.0], [-6.196, 10.732, 0.0], [0.0, 0.0, 25.844]], "atoms": "S 0.00 0.00 0.00; Ru 1.08 0.19 2.03; Ru -1.35 -1.89 0.21; Ru -2.20 0.76 0.18; Ru 0.21 -1.33 -1.96; Ru -0.68 1.26 -1.93; Ru 1.43 -2.41 0.18; Ru 1.98 0.72 -2.00; Ru -0.38 2.94 0.16; Ru -1.63 -0.31 2.50; Ru 3.16 -0.30 0.13; Ru 2.33 2.21 0.11; Ru -2.46 -0.80 -1.97; Ru -0.82 2.19 2.47; Ru 0.11 -2.38 2.43; Ru 2.84 -1.82 -2.02; Ru 1.10 3.27 -1.96; Ru 0.48 0.22 -4.10; Ru 2.83 -1.85 2.37; Ru -3.90 -1.38 0.10; Ru 1.87 2.83 2.46; Ru -1.59 -3.36 -1.98; Ru -3.35 1.74 -2.02; Ru -0.38 -4.32 0.08; Ru 3.68 0.74 2.43; Ru 1.09 -3.86 -1.98; Ru -3.40 1.74 2.38; Ru -3.09 3.28 0.12; Ru -2.52 -2.84 2.44; Ru -1.59 3.79 -1.97; Ru -0.42 0.70 4.53; Ru -1.29 -1.83 -4.09; Ru -2.17 0.73 -4.10; Ru 1.32 -1.31 4.49; Ru 1.37 -2.34 -4.11; Ru 4.05 -2.82 0.12; Ru -3.08 -3.89 0.12; Ru -0.40 2.77 -4.11; Ru -4.84 1.23 0.13; Ru 1.38 4.81 0.12; Ru -4.31 -0.75 2.46; Ru 4.62 0.22 -1.99; Ru 3.74 2.78 -1.99; Ru -1.33 -1.84 4.59; Ru 2.19 1.22 4.47; Ru 3.14 -0.30 -4.11; Ru 2.25 2.26 -4.12; Ru 4.92 1.76 0.18; Ru 1.89 -4.34 2.48; Ru 0.13 4.79 2.43; Ru 2.29 -4.91 0.08; Ru -1.28 5.31 0.18; Ru -5.10 -0.29 -1.97; Ru -4.25 -2.87 -1.98; Ru -3.10 0.21 4.54; Ru -2.53 4.32 2.44; Ru -0.80 -4.96 2.46; Ru 0.41 3.26 4.53; Ru -2.23 2.77 4.53; Ru 5.79 -0.74 0.09; Ru -3.94 -1.32 -4.11; Ru 0.41 -3.88 4.53; Ru -0.40 -4.38 -4.12; Ru 3.96 -0.81 4.53; Ru -3.06 3.28 -4.10; Ru 3.74 -4.37 -1.99; Ru 5.40 -1.38 2.46; Ru 5.49 -2.32 -1.98; Ru -4.24 4.29 -1.97; Ru 2.84 5.32 -2.03; Ru 0.18 -1.32 -6.26; Ru -0.71 1.24 -6.25; Ru 4.02 -2.85 -4.10; Ru -3.06 -3.88 -4.10; Ru 3.10 -3.36 4.53; Ru 2.79 5.30 2.37; Ru -4.83 1.24 -4.10; Ru 1.36 4.81 -4.10; Ru 4.57 -3.88 2.43; Ru -3.98 -2.33 4.54; Ru 1.95 0.72 -6.25; Ru 4.91 1.75 -4.09; Ru -6.07 1.20 2.43; Ru 3.09 3.78 4.52; Ru -2.23 -4.40 4.54; Ru -6.00 2.26 -1.98; Ru 1.04 0.21 6.65; Ru -2.47 -0.81 -6.25; Ru 2.25 -4.90 -4.11; Ru -5.11 3.77 2.47; Ru -1.29 5.32 -4.08; Ru -1.62 -0.30 6.66; Ru 4.86 1.74 4.57; Ru -5.78 3.79 0.09; Ru -4.88 2.24 4.54; Ru 0.15 -2.34 6.66; Ru -0.74 2.24 6.67; Ru 2.83 -1.83 -6.27; Ru 1.07 3.28 -6.24; Ru -1.33 5.32 4.57; Ru 5.80 -0.80 -4.11; Ru -1.59 -3.36 -6.26; Ru -3.36 1.75 -6.28; Ru -5.78 -0.31 4.54; Ru 2.79 -1.83 6.63; Ru 6.62 -3.37 0.08; Ru 1.07 -3.87 -6.26; Ru 1.91 2.76 6.66; Ru -1.59 3.79 -6.26; Ru 3.68 0.72 6.65; Ru -3.40 1.74 6.64; Ru -2.51 -2.86 6.66; Ru -3.98 4.82 4.54; Ru 4.61 0.21 -6.27; Ru 3.72 2.77 -6.26; Ru 5.76 -2.88 4.53; Ru -4.29 -0.81 6.67; Ru -5.72 3.80 -4.12; Ru -4.25 -2.86 -6.25; Ru -5.12 -0.30 -6.25; Ru 1.91 -4.39 6.67; Ru 0.14 4.81 6.66; Ru 6.38 -4.90 -1.98; Ru -2.51 4.29 6.66; Ru -0.74 -4.91 6.67; Ru 0.45 0.21 -8.38; Ru 7.28 -3.39 2.47; Ru 3.72 -4.38 -6.26; Ru 6.67 -3.36 -4.11; Ru -1.30 -1.83 -8.34; Ru 5.49 -2.34 -6.25; Ru -6.91 4.83 -1.98; Ru -4.25 4.30 -6.25; Ru -2.20 0.72 -8.39; Ru 2.83 5.32 -6.28; Ru 5.45 -1.33 6.66; Ru -7.81 3.27 2.44; Ru 1.35 -2.33 -8.39; Ru -0.43 0.71 8.81; Ru -0.41 2.78 -8.39; Ru 2.80 5.31 6.64; Ru 3.13 -0.30 -8.39; Ru 4.57 -3.88 6.66; Ru 2.25 2.24 -8.39; Ru -6.02 2.26 -6.27; Ru 1.33 -1.33 8.82; Ru -6.06 1.23 6.66; Ru -6.64 4.28 4.53; Ru -1.32 -1.84 8.82; Ru 2.22 1.24 8.80; Ru -5.16 3.78 6.67; Ru -3.09 0.21 8.82; Ru -3.95 -1.34 -8.39; Ru 0.44 3.27 8.80; Ru -8.37 4.30 0.12; Ru -0.41 -4.37 -8.39; Ru -2.21 2.76 8.82; Ru -3.07 3.27 -8.39; Ru 0.44 -3.88 8.81; Ru 3.98 -0.81 8.80; Ru 4.00 -2.86 -8.39; Ru -3.07 -3.88 -8.39; Ru -4.84 1.24 -8.39; Ru 1.35 4.82 -8.39; Ru 4.89 1.75 -8.35; Ru 3.10 -3.37 8.81; Ru -3.97 -2.34 8.81; Ru 2.25 -4.91 -8.39; Ru -1.30 5.32 -8.34; Ru 7.52 -4.92 4.54; Ru 3.10 3.79 8.81; Ru -2.21 -4.39 8.82; Ru 6.37 -4.90 -6.26; Ru 5.79 -0.79 -8.39; Ru 4.87 1.74 8.83; Ru -8.37 4.31 -4.11; Ru -4.86 2.25 8.82; Ru -1.32 5.32 8.83; Ru 7.23 -3.37 6.67; Ru -6.90 4.82 -6.26; Ru -5.76 -0.30 8.81; Ru -0.77 1.29 -10.46; Ru 0.16 -1.31 -10.49; Ru 1.91 0.65 -10.46; Ru -7.82 3.27 6.65; Ru -3.98 4.81 8.81; Ru -2.50 -0.83 -10.49; Ru -5.75 3.79 -8.39; Ru 5.76 -2.86 8.81; Ru 1.06 0.21 10.94; Ru 1.12 3.29 -10.46; Ru -1.62 -0.31 10.94; Ru 2.82 -1.83 -10.55; Ru -1.59 -3.36 -10.49; Ru 0.16 -2.34 10.94; Ru -0.74 2.24 10.94; Ru 1.12 -3.86 -10.46; Ru -3.38 1.74 -10.55; Ru 6.64 -3.37 -8.39; Ru -1.59 3.79 -10.49; Ru 2.81 -1.83 10.90; Ru 1.92 2.78 10.95; Ru 3.70 2.75 -10.49; Ru 4.61 0.21 -10.49; Ru -3.38 1.74 10.90; Ru 3.71 0.71 10.94; Ru -2.49 -2.86 10.94; Ru -5.08 -0.29 -10.46; Ru -4.28 -2.92 -10.46; Ru -4.28 -0.80 10.94; Ru -6.63 4.29 8.81; Ru 1.92 -4.37 10.94; Ru 0.16 4.82 10.94; Ru 3.70 -4.40 -10.49; Ru 5.43 -2.29 -10.46; Ru -2.49 4.29 10.94; Ru -0.74 -4.92 10.94; Ru -4.28 4.23 -10.46; Ru 2.82 5.32 -10.55; Ru 5.46 -1.34 10.94; Ru -6.04 2.27 -10.49; Ru 2.81 5.32 10.90; Ru 4.58 -3.88 10.94; Ru -6.04 1.24 10.94; Ru 7.53 -4.90 8.82; Ru -8.39 4.30 -8.39; Ru -5.13 3.79 10.94; Ru -0.40 0.65 -12.83; Ru -1.31 -1.83 -12.74; Ru 1.36 -1.31 -12.80; Ru 2.28 1.29 -12.83; Ru -3.10 0.21 -12.80; Ru 6.35 -4.88 -10.49; Ru 0.39 3.29 -12.83; Ru -2.19 2.75 -12.80; Ru 0.39 -3.86 -12.83; Ru 4.01 -0.83 -12.80; Ru -6.96 4.86 -10.46; Ru 7.26 -3.37 10.94; Ru 3.10 -3.36 -12.80; Ru -3.92 -2.29 -12.83; Ru 3.10 3.79 -12.80; Ru -2.19 -4.40 -12.80; Ru 4.89 1.74 -12.74; Ru -7.82 3.27 10.94; Ru -1.31 5.32 -12.74; Ru -4.84 2.27 -12.80; Ru -5.81 -0.29 -12.83; Ru -3.92 4.86 -12.83; Ru 5.79 -2.92 -12.83; Ru -6.60 4.23 -12.83; Ru 7.55 -4.88 -12.80"}, "run_times": ["relaxations with the learned potential PET-MAD, which propose the guest's sites, 3 runs (96 to 252 atoms): 98 to 501 s each on 16 vCPUs (AMD EPYC, Intel Xeon).", "r²SCAN relaxation, 3 runs (96 to 97 atoms): 79 to 287 s each on 8 vCPUs (AMD EPYC).", "r²SCAN single point, with a search for lower electronic states, in the DFT code, 2 runs (96 atoms): 659 to 876 s each on 8 vCPUs (AMD EPYC).", "PBEsol stresses of the perfect crystal, for its lattice, in the DFT code (2 atoms): 13 s on 16 vCPUs (AMD EPYC).", "PBEsol single point, with a search for lower electronic states, in the DFT code, 2 runs (96 atoms): 295 to 444 s each on 8 vCPUs (AMD EPYC).", "RPBE stresses of the perfect crystal, for its lattice, in the DFT code (2 atoms): 13 s on 16 vCPUs (AMD EPYC).", "RPBE single point, with a search for lower electronic states, in the DFT code, 2 runs (96 atoms): 255 to 619 s each on 8 vCPUs (AMD EPYC).", "r²SCAN relaxation, 8 runs (252 to 253 atoms): 478 to 1,354 s each on 16 vCPUs (AMD EPYC, Intel Xeon).", "r²SCAN single point, with a search for lower electronic states, in the DFT code, 6 runs (252 to 253 atoms): 1,792 to 2,745 s each on 32 vCPUs (AMD EPYC, AMD EPYC 9755).", "r²SCAN single point, with a search for lower electronic states, in the DFT code, 3 runs (252 to 253 atoms): 86 to 152 s each on one H100.", "PBEsol single point, with a search for lower electronic states, in the DFT code, 3 runs (252 to 253 atoms): 46 to 63 s each on one H100.", "PBEsol single point, with a search for lower electronic states, in the DFT code, 2 runs (252 atoms): 43 to 59 s each on one H200.", "RPBE single point, with a search for lower electronic states, in the DFT code, 3 runs (252 to 253 atoms): 45 to 68 s each on one H100.", "RPBE single point, with a search for lower electronic states, in the DFT code, 2 runs (252 atoms): 46 to 59 s each on one H200.", "r²SCAN relaxation (252 atoms): 26 s on one H200.", "r²SCAN relaxation, 5 runs (252 to 253 atoms): 26 to 42 s each on one H100.", "r²SCAN single point, with a search for lower electronic states, in the DFT code (252 atoms): 132 s on one H200."]}